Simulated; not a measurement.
{"formula": "V3NiP4", "space_group": "Pm", "property": "magnetocrystalline anisotropy and orbital moments", "method": {"name": "r²SCAN with spin–orbit coupling, in the projected form, by second variation, summed by tetrahedra, without the spins' canting", "program": "dft", "known_error": "On 20 ferromagnetic metals in our tests, given their measured structures and orders, it had the measured easy direction for 16 and the anisotropy constant within a factor of two for 10, but another order can reverse its sign. r²SCAN has no unique form for spins that can tilt. On 60 random magnets with small cells, in the DFT code but with smearing, older PAW data and coarser k-meshes, the spin–orbit part in its multicollinear form, which we trust less, differed from the projected form's by a median of 21%, and had the other sign for 6."}, "notes": ["The anisotropy is for 0 K, and includes the dipolar energy. We haven't tested the orbital moments against measurements.", "The remaining notes are on the crystal's structure and ground state.", "r²SCAN can give a metal moments that are too large, or that the real one lacks, and can choose the wrong order."], "caution": "Some of these results are doubtful; see the notes after them.", "structure": {"cell": {"a": 5.363, "b": 3.239, "c": 6.098, "beta": 90.35}, "sites": [["V", "1a", 0, 0, 0], ["V", "1a", 0.4953, 0, 0.0854], ["V", "1b", 0.5055, 0.5, 0.4831], ["Ni", "1b", 0.0008, 0.5, 0.5884], ["P", "1a", 0.2913, 0, 0.7057], ["P", "1a", 0.8116, 0, 0.3611], ["P", "1b", 0.1948, 0.5, 0.2212], ["P", "1b", 0.6947, 0.5, 0.8546]], "relaxed_in": "r²SCAN", "starting_structure": "a guess, made by putting other elements into another crystal's structure, and relaxing or resizing it with learned potentials"}, "values": {"anisotropy_constant_MJ_per_m3": 0.0006, "anisotropy_energy_meV_per_magnetic_atom": 0.0001, "hard_axis": "[0.05 0 1]", "direction_is_clear_of_the_k_point_error": false, "spin_magnetisation_T": 0.1, "orbital_moments_μB": {"spins along b": {"V1": -0.007, "V2": -0.007, "V3": -0.004, "Ni": 0.002}, "spins along [1 0 −0.04]": {"V1": -0.009, "V2": -0.007, "V3": -0.006, "Ni": 0.006}}}, "ground_state": {"method": "r²SCAN", "program": "dft", "energy_above_hull_meV_per_atom": 64, "magnetic_order": "ferrimagnetic"}, "notes_on_the_results": {"notes": ["In the calculated order, spins are opposed in all of the V1–V2 pairs at 2.70 Å and in all at 2.76 Å. An element's sites are numbered as they come in the structure. The real crystal's pattern can be another.", "Spin–orbit coupling is added to the collinear state by second variation. In r²SCAN the spin moments within atomic spheres are V1 0.75, V2 −0.65, V3 0.66, Ni 0.06, P1 −0.04, P2 −0.03 μB.", "The easiest direction comes out as b. Spins along [1 0 −0.04] cost 0.0001 meV per magnetic atom more, and along [0.05 0 1], the hardest, 0.0048. The barrier between the first two is K = 0.0006 MJ/m³, to within about 0.0217 from the k-points and how they are summed. K is too near its error, so which direction is easier isn't settled.", "In meV per magnetic atom, the energy along [1 0 −0.04] less that along b is made of −0.0036 from spin–orbit coupling in second variation with smearing, −0.0002 from removing the smearing and +0.0039 from the dipolar fields between the atoms (without a sample's shape). Half the change in each element's spin–orbit energy is V −0.0029, Ni −0.0002, P −0.0004. That splits what two elements cause together equally between them, and would add up to the first part if second order were exact.", "Orbital moments are means over a site's atoms, projected on orthogonalised (Löwdin) atomic orbitals, in second variation, and positive where parallel to the atom's spin.", "The anisotropy field 2|K|/M would be 0.0149 T and the hardness 0.28, but no field, magnetic hardness or energy product is given as a value, since K's sign isn't settled.", "The dipolar part is summed over the spin density of the run without spin–orbit coupling. It leaves out each atom's field on itself, taking an atom to be all the points that lie nearest to it. With touching spheres as the atoms, it would be +0.0041 meV per magnetic atom, in place of +0.0039.", "In its projected form, r²SCAN sees the spin density only along the direction that is being tested, so a tilt of the spins away from that direction has no exchange field. Symmetry lets the spins cant when they lie along some of these directions. The projected form leaves out the energy of that canting, which can exceed the whole anisotropy, and reverse its sign.", "The finest k-mesh has 2,880 points. The directions' energies are summed on it by tetrahedra, which have no smearing but converge more slowly with the k-mesh. The density, the spin and orbital moments and the elements' shares have a Gaussian smearing of 0.1 eV. The PAW data and the cutoff, of 528 eV, are the defaults of the DFT code."]}, "run_times": {"this_property": ["r²SCAN single point (8 atoms, 360 k-points, spin-polarised): 48 s on 4 vCPUs (Intel Xeon).", "NumPy and SciPy, dipolar sum over the spin density: 3 s on 4 vCPUs (Intel Xeon).", "r²SCAN single point with force-theorem magnetic anisotropy, continued from the converged state (8 atoms, 360 k-points, 2,880-point k-mesh for the non-self-consistent bands, spin-polarised): 6.5 min on 4 vCPUs (Intel Xeon).", "Together these used 29 vCPU-minutes."]}}